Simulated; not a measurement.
{"material": "amorphous Al₄₇Si₃₇Y₁₆ oxynitride with 5% N", "family": "silicate, aluminate and oxynitride glasses", "design": {"Al": 47, "Mg": 0, "Sr": 0, "La": 0, "Y": 16, "Sc": 0, "Ta": 0, "Ti": 0, "nitrogen": 5}, "nominal_atomic_percent": {"Al": 17.78, "Si": 13.99, "Y": 6.05, "O": 59.07, "N": 3.11}, "method": "One small cell of this glass, which a learned potential quenched from the melt. r²SCAN in the DFT code relaxed the atoms without spin, in a cell whose volume the potential had set, and HSE06 was run on the result. A gap lies between a cell's highest filled and lowest empty levels at Γ, so tail and defect states count. The formation energy is from the elements' crystals and O₂ and N₂ molecules, with no correction. The quench is many orders of magnitude faster than any real melt's, and the glass has no hydrogen or pores, so a deposited film may be denser or lighter. This composition may crystallise, unmix or lose nitrogen when it is really melted.", "check_against_measurements": "None of these values has been checked against measurements.", "atoms_in_the_cell": {"Al": 15, "N": 2, "O": 49, "Si": 11, "Y": 5}, "shows_crystalline_order": false, "formation_energy_ev_per_atom": -3.084, "r2scan_gap_ev": 4.269, "hse06_gap_ev": 5.253, "relaxation": {"converged": true, "steps": 9, "energy_change_ev": -0.084, "largest_force_left_ev_per_angstrom": 0.046}, "structure_from_the_learned_potential": {"cubic_cell_side_angstrom": 10.191, "positions_angstrom": {"Al": [[7.526, 2.557, 2.505], [9.916, 4.811, 9.206], [7.482, 6.651, 8.469], [5.699, 8.677, 8.799], [9.263, 9.069, 4.23], [3.885, 0.472, 0.465], [4.245, 7.571, 0.977], [1.809, 6.398, 0.976], [5.062, 6.162, 3.787], [4.037, 5.152, 9.116], [6.419, 5.622, 0.99], [5.267, 3.149, 1.224], [8.679, 2.016, 9.933], [8.823, 10.02, 1.199], [8.041, 6.15, 3.801]], "N": [[2.343, 2.58, 6.545], [10.122, 4.365, 7.4]], "O": [[5.832, 2.087, 2.724], [9.732, 9.737, 2.667], [8.441, 0.09, 5.238], [2.086, 0.632, 0.756], [7.364, 2.394, 8.873], [7.987, 7.841, 4.329], [8.637, 2.376, 3.775], [9.522, 0.442, 9.885], [4.456, 5.576, 7.383], [8.81, 6.222, 9.601], [6.86, 3.979, 1.678], [3.091, 3.63, 8.962], [8.138, 8.502, 0.71], [1.124, 9.04, 7.271], [4.891, 7.198, 5.223], [1.218, 5.23, 9.922], [0.626, 8.353, 4.706], [2.76, 7.769, 1.9], [2.012, 0.557, 4.495], [9.961, 6.918, 6.741], [3.999, 0.353, 2.317], [5.18, 1.741, 0.056], [6.538, 5.34, 4.258], [4.673, 9.061, 0.095], [9.567, 3.46, 0.13], [2.432, 7.007, 6.241], [4.18, 1.976, 4.649], [5.324, 6.634, 2.087], [7.716, 5.493, 7.123], [3.282, 0.972, 8.731], [7.285, 2.434, 5.974], [1.825, 5.047, 2.169], [3.376, 6.476, 10.072], [5.01, 2.574, 7.647], [1.934, 3.131, 3.913], [4.532, 8.224, 7.52], [0.818, 2.185, 8.573], [8.093, 6.217, 1.953], [3.574, 3.278, 1.83], [6.239, 6.821, 9.735], [6.017, 0.161, 8.251], [9.154, 5.278, 4.836], [3.865, 4.939, 3.973], [5.257, 4.533, 0.033], [7.982, 1.39, 1.287], [5.697, 10.054, 4.285], [7.169, 8.181, 7.791], [9.95, 2.015, 6.063], [0.299, 7.352, 1.148]], "Si": [[3.356, 2.389, 7.919], [4.902, 0.998, 3.518], [2.832, 4.161, 3.039], [2.549, 1.989, 4.926], [1.016, 7.853, 6.223], [9.291, 5.464, 6.424], [8.556, 1.753, 5.261], [0.672, 2.866, 7.084], [4.01, 7.005, 6.618], [8.942, 7.129, 0.859], [5.954, 1.669, 8.729]], "Y": [[1.631, 3.147, 0.453], [6.569, 8.931, 5.798], [1.212, 0.068, 8.918], [6.113, 4.127, 6.115], [1.821, 9.556, 2.745]]}}, "structure_relaxed_by_dft": {"cubic_cell_side_angstrom": 10.191, "positions_angstrom": {"Al": [[7.548, 2.545, 2.492], [9.895, 4.808, 9.2], [7.45, 6.651, 8.464], [5.649, 8.709, 8.767], [9.29, 9.067, 4.214], [3.88, 0.468, 0.49], [4.24, 7.563, 0.988], [1.814, 6.393, 0.985], [5.071, 6.185, 3.793], [4.047, 5.163, 9.12], [6.413, 5.601, 0.993], [5.261, 3.143, 1.245], [8.694, 2.0, 9.904], [8.825, 10.021, 1.192], [8.067, 6.134, 3.793]], "N": [[2.341, 2.593, 6.57], [10.101, 4.361, 7.403]], "O": [[5.853, 2.087, 2.751], [9.743, 9.741, 2.655], [8.466, 0.094, 5.226], [2.083, 0.563, 0.767], [7.362, 2.412, 8.87], [8.013, 7.833, 4.316], [8.691, 2.34, 3.733], [9.535, 0.43, 9.882], [4.46, 5.589, 7.385], [8.805, 6.227, 9.582], [6.865, 3.971, 1.68], [3.077, 3.647, 8.982], [8.135, 8.502, 0.709], [1.136, 9.026, 7.241], [4.911, 7.21, 5.242], [1.192, 5.225, 9.926], [0.644, 8.336, 4.679], [2.773, 7.741, 1.937], [2.021, 0.58, 4.525], [9.95, 6.918, 6.704], [4.002, 0.361, 2.346], [5.186, 1.734, 0.083], [6.549, 5.35, 4.254], [4.664, 9.05, 0.095], [9.54, 3.466, 0.132], [2.43, 6.978, 6.204], [4.183, 2.016, 4.652], [5.33, 6.628, 2.085], [7.71, 5.51, 7.098], [3.274, 0.999, 8.747], [7.313, 2.446, 5.92], [1.826, 5.022, 2.153], [3.365, 6.474, 10.079], [5.011, 2.599, 7.671], [1.935, 3.152, 3.942], [4.451, 8.239, 7.543], [0.768, 2.183, 8.584], [8.116, 6.203, 1.94], [3.573, 3.268, 1.855], [6.224, 6.763, 9.741], [6.003, 0.186, 8.256], [9.161, 5.242, 4.823], [3.881, 4.957, 3.973], [5.236, 4.513, 0.055], [7.961, 1.382, 1.256], [5.662, 10.073, 4.332], [7.109, 8.177, 7.796], [9.978, 2.025, 6.043], [0.308, 7.36, 1.114]], "Si": [[3.358, 2.406, 7.942], [4.904, 1.015, 3.54], [2.84, 4.161, 3.058], [2.558, 2.009, 4.95], [1.025, 7.843, 6.201], [9.289, 5.457, 6.406], [8.596, 1.756, 5.229], [0.665, 2.87, 7.105], [3.999, 7.013, 6.616], [8.946, 7.131, 0.845], [5.947, 1.688, 8.752]], "Y": [[1.603, 3.19, 0.469], [6.61, 8.935, 5.775], [1.229, 0.056, 8.904], [6.1, 4.1, 6.088], [1.84, 9.564, 2.775]]}}, "run_times": ["a learned potential's quench at 7 K/ps in LAMMPS, 4 melts to a run, 4 runs (399 to 402 atoms): 3,874 to 4,392 s each on 4 vCPUs (AMD EPYC).", "a learned potential's quench of 6 small cells in LAMMPS (79 atoms): 276 s on 4 vCPUs (AMD EPYC).", "r²SCAN relaxation, 6 runs (79 to 82 atoms): 23 to 48 s each on 16 vCPUs (AMD EPYC).", "r²SCAN single point, 6 runs (79 to 82 atoms): 6 to 8 s each on 16 vCPUs (AMD EPYC, Intel Xeon).", "HSE06 single point, 6 runs (79 to 82 atoms): 12 to 24 s each on 16 vCPUs (AMD EPYC, Intel Xeon)."]}